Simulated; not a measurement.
{"material": "Cmcm NbB(001) on C2/c Ba₂ZnO₃(001)", "family": "metals on semiconductors and insulators", "design": {"substrate": "Ba2ZnO3", "film": "NbB", "fit": 1}, "method": "One abrupt interface between two stoichiometric slabs in vacuum, at 0 K, with the film strained to the substrate. Indices are on the axes of each space group's standard setting. Each crystal was relaxed beforehand in r²SCAN+rVV10 in VASP. The learned potential PET-MAD ranked its faces and endings, and with D3 chose the arrangement, and but for magnetic metals and some other magnets set the film's thinning and inner displacements and each slab's far face, which DFT holds as they are. r²SCAN+rVV10 in our DFT code (PAW, 480 eV, dipole correction) relaxed up to 6 Å on each side of the interface, and the same atoms of each slab alone, for up to three pairs of endings. The values are those of the pair with the highest work of separation less the cost of its two cuts, which is the potential's less what the bare slabs gain in DFT. Band edges are those of the unstrained bulk crystals in HSE06, plus any spin–orbit shift from r²SCAN in VASP, lined up by the atoms' potentials in each slab's middle, and followed to the interface along any field there.", "check_against_measurements": {"summary": "The barriers were compared with published measurements on 249 pairs, whatever face was measured and with a pair's two barriers related by its measured gap, and were 0.45 eV off for electrons and 0.53 for holes (root mean square), with the largest misses on wide gaps. Their differences between two substrates under one metal beat predicting none, though for electrons only narrowly without the gaps of over 5 eV, but those between two metals on one substrate didn't: they were 0.44 eV off against 0.38, though 70% of those measured at 0.2 eV or more had the right sign. The works were compared with those of 62 pairs, mostly from liquid drops on ceramics or glass and then raised by 28% (the median by which the solid metals' calculated surface energies exceed their liquids' measured surface tensions), and were 0.76 J/m² too high on average, most of all on nitrides, SiC and diamond, and their differences were worse than predicting none (1.04 against 0.54 J/m²). The dipole is unchecked. Where two metals' barriers were calculated to differ by 0.65 eV or more, the measured difference was typically a third of that, so a ranking of metals is the calculation's, and may not hold in real contacts. The 25 electron barriers that were calculated at 0.6 eV or less, with 1.5 eV or more for holes, were 0.5 eV too low on average. About a fifth of the library was added after this comparison: most of its magnets, ordered alloys and semimetals, every crystal of over 24 atoms, and those with Pr, Nd or a noble gas. Eleven electron barriers with those metals, seven of them Cr's, were then 0.77 eV off, or 0.43 without Cr on BN, which was 2.2 eV too low. Three more were stopped unfinished.", "properties": {"electron barrier": {"bar": "missed, with an error in a change of substrate of 0.63 eV, against a bar of 0.40 and 1.31 for predicting no change", "least_change_taken_as_resolved": "0.65 eV"}, "hole barrier": {"bar": "missed, with an error in a change of substrate of 0.80 eV, against a bar of 0.40 and 1.71 for predicting no change", "least_change_taken_as_resolved": "0.8 eV"}}, "failed": {"a barrier's change between two metals on one substrate": "an error of 0.44 eV, against a bar of 0.40 and 0.38 for predicting no change", "work of separation": "an error in a change of 1.04 J/m², against a bar of 0.45 and 0.54 for predicting no change"}}, "known_limit": "Against measurements of liquid metals on crystals with a gap, this method's works of separation did worse than predicting no change. They are those of ideal, clean faces, and can be many times the measured ones, above all on diamond, SiC and nitrides. Our DFT code often warns that a k-mesh, which is shifted off Γ, lacks the crystal's symmetry. For 107 bulk crystals with that warning, the HSE06 gaps were within 0.1 eV of VASP's. Its effect on the slabs is untested.", "warnings": ["Nothing tests how far the two crystals would react in time, or whether this interface could be grown. Other faces, endings or oxygen contents can give very different values."], "caution": "Some of these results are doubtful; see the notes after them.", "substrate": {"formula": "Ba2ZnO3", "space_group": "C2/c", "lattice_lengths_A": [5.803, 11.328, 12.557], "face": "(001)", "cells_in_the_ending": 1, "outer_planes_before_relaxing": "O, Ba at 0.5 Å, BaO at 1.4 Å, Zn at 1.6 Å", "on_the_relaxed_bare_face": "each element's outermost atom lies at a depth of 0.0 Å for O, 0.3 Å for Ba and 1.3 Å for Zn", "hse06_gap_eV": 4.47, "r2scan_rvv10_gap_without_spin_orbit_coupling_eV": 3.44, "spin_orbit_coupling_included": true, "bare_ionisation_energy_eV": 5.2, "bare_electron_affinity_eV": 0.74}, "film": {"formula": "NbB", "space_group": "Cmcm", "lattice_lengths_A": [3.292, 8.725, 3.164], "face": "(001)", "cells_in_the_ending": 1, "outer_planes_before_relaxing": "NbB, NbB at 1.6 Å", "on_the_relaxed_bare_face": "each element's outermost atom lies at a depth of 0.0 Å for Nb and 0.1 Å for B", "note": "The lattice lengths are the unstrained crystal's, and the bare levels the strained film's.", "bare_work_function_eV": 3.43}, "fit": "7 cells of NbB(001) on 3 of Ba₂ZnO₃(001), with [3-10] along [1-10], in 98.6 Å² and 220 atoms; the film is strained by +2.8% and −4.6% in the plane and +0.5% along its normal", "values": {"electron_barrier_eV": 1.17, "hole_barrier_eV": 3.3, "work_of_separation_J_per_m2": 1.78, "shortest_distance_across_A": 1.91, "interface_dipole_eV": 1.53}, "standard_errors": {}, "definitions": {"electron_barrier_eV": "The substrate's conduction edge less the Fermi level.", "hole_barrier_eV": "The Fermi level less the substrate's valence edge.", "work_of_separation_J_per_m2": "The energy to part the interface into two relaxed slabs, with the film still strained.", "shortest_distance_across_A": "The shortest distance between an atom of the substrate and one of the film.", "interface_dipole_eV": "How far joining raises the film's levels against the substrate's, from where a common vacuum level puts them."}, "search": ["the learned potential PET-MAD, with D3's dispersion, relaxed 32 placings, and has a work of separation of 1.93 J/m² for this one", "Ba₂ZnO₃ ends, before relaxing and in one cell of its face, in O, Ba at 0.5 Å, BaO at 1.4 Å, Zn at 1.6 Å", "NbB ends, before relaxing and in one cell of its face, in NbB, NbB at 1.6 Å"], "other_endings": [], "bonding": "shortest distance across 1.91 Å (Nb–O, the film's atom first); contacts within 1.17 times their covalent radii and 0.7 Å of both atoms' shortest: Nb–O 5.1 per nm² at 1.91–2.14 Å, B–Zn 1.0 per nm² at 2.19 Å, Nb–Zn 1.0 per nm² at 2.81 Å, B–Ba 5.1 per nm² at 2.90–3.48 Å, Nb–Ba 3.0 per nm² at 2.94–3.93 Å", "structure": {"cell_A": [[-2.901, 5.664, 0.0], [-14.507, -5.664, 0.0], [0.0, 0.0, 44.8]], "symbols": "O Ba O Ba Zn O O Zn Ba O Ba O O Ba O Ba Zn O O Zn Ba O Ba O O Ba O Ba Zn O O Zn Ba O Ba O O Ba O Ba Zn O O Zn Ba O Ba O O Ba O Ba Zn O O Zn Ba O Ba O O Ba O Ba Zn O O Zn Ba O Ba O O Ba O Ba Zn O O Zn Ba O Ba O O Ba O Ba Zn O O Zn Ba O Ba O O Ba O Ba Zn O O Zn Ba O Ba O Nb B Nb B Nb B Nb B Nb B Nb B Nb B Nb B Nb B Nb B Nb B Nb B Nb B Nb B Nb B Nb B Nb B Nb B Nb B Nb B Nb B Nb B Nb B Nb B Nb B Nb B Nb B Nb B Nb B Nb B Nb B Nb B Nb B Nb B Nb B Nb B Nb B Nb B Nb B Nb B Nb B Nb B Nb B Nb B Nb B Nb B Nb B Nb B Nb B Nb B Nb B Nb B Nb B Nb B Nb B Nb B", "substrate_atoms": 108, "positions_from_the_learned_potential_A": [[-5.1, 4.36, 7.02], [-5.53, -1.38, 7.34], [-8.69, 1.95, 8.18], [-5.47, 2.32, 8.4], [-8.35, 0.02, 8.35], [-6.7, -0.05, 9.48], [-3.84, -1.09, 9.51], [-10.9, -0.02, 10.6], [-8.02, 2.31, 10.78], [-4.85, 1.92, 11.0], [-5.11, 4.48, 11.71], [-5.27, -1.12, 12.24], [-7.86, 1.12, 13.1], [-10.91, 1.18, 13.61], [-5.4, 3.73, 14.34], [-8.0, 3.34, 14.59], [-2.21, -0.02, 14.72], [-0.57, -0.03, 15.8], [-9.27, 1.08, 15.8], [-4.73, -0.02, 16.89], [-4.74, 3.34, 17.02], [-7.34, 3.73, 17.27], [-7.64, 1.18, 17.99], [-10.69, 1.12, 18.51], [-4.58, 4.55, 19.37], [-4.6, -1.23, 19.83], [-7.89, 1.9, 20.73], [-4.83, 2.02, 21.01], [-7.62, -0.01, 21.04], [-6.11, -0.58, 22.09], [-5.73, 4.32, 22.01], [-10.4, 0.24, 23.29], [-7.71, 3.28, 23.31], [-10.22, 2.01, 24.37], [-4.02, 4.22, 23.94], [-5.86, 2.79, 24.84], [-13.8, -1.31, 7.02], [-2.62, 4.28, 7.34], [-2.89, 1.95, 8.18], [-14.18, -3.34, 8.4], [-2.55, 0.02, 8.35], [-0.9, -0.05, 9.48], [-15.45, -1.09, 9.51], [-5.1, -0.02, 10.6], [-2.22, 2.31, 10.78], [-13.55, -3.75, 11.0], [-13.82, -1.18, 11.71], [-2.36, 4.55, 12.24], [-2.06, 1.12, 13.1], [-5.1, 1.18, 13.61], [-14.11, -1.94, 14.34], [-2.2, 3.34, 14.59], [-13.81, -0.02, 14.72], [-12.17, -0.03, 15.8], [-3.47, 1.08, 15.8], [-16.34, -0.02, 16.89], [-13.45, -2.33, 17.02], [-16.05, -1.94, 17.27], [-1.84, 1.18, 17.99], [-4.89, 1.12, 18.51], [-13.28, -1.12, 19.37], [-16.38, -1.28, 19.88], [-2.01, 1.84, 20.67], [-13.48, -3.39, 20.68], [-1.81, -0.08, 20.98], [-14.41, -5.51, 22.14], [-14.61, -1.17, 22.07], [-4.63, 0.95, 24.81], [-1.43, 1.95, 23.28], [-3.77, 1.72, 23.34], [-13.19, -1.83, 24.16], [-15.88, -1.55, 24.68], [-8.0, -1.31, 7.02], [-11.33, -1.38, 7.34], [-11.59, -3.72, 8.18], [-11.28, 2.32, 8.4], [-14.16, 0.02, 8.35], [-12.5, -0.05, 9.48], [-9.64, -1.09, 9.51], [-16.7, -0.02, 10.6], [-10.92, -3.36, 10.78], [-10.65, 1.92, 11.0], [-8.01, -1.18, 11.71], [-11.07, -1.12, 12.24], [-13.66, 1.12, 13.1], [-13.81, -4.49, 13.61], [-8.3, -1.94, 14.34], [-10.9, -2.33, 14.59], [-8.01, -0.02, 14.72], [-6.37, -0.03, 15.8], [-12.17, -4.59, 15.8], [-10.54, -0.02, 16.89], [-7.64, -2.33, 17.02], [-10.24, -1.94, 17.27], [-13.44, 1.18, 17.99], [-13.59, -4.55, 18.51], [-7.48, -1.12, 19.37], [-10.56, -1.18, 19.91], [-10.93, -3.7, 20.71], [-10.45, 2.37, 20.72], [-13.47, 0.05, 20.99], [-11.83, 0.33, 22.04], [-9.1, -0.82, 22.21], [-15.72, -0.09, 23.27], [-9.95, -3.37, 23.48], [-12.11, -4.33, 24.47], [-7.67, -0.78, 24.23], [-10.83, -1.07, 24.64], [-8.65, -1.67, 37.78], [-6.06, -2.13, 37.68], [-10.16, 2.07, 36.25], [-9.68, -3.16, 36.19], [-8.58, -1.67, 34.63], [-6.13, -2.12, 34.61], [-10.15, 2.07, 33.03], [-9.69, -3.16, 33.03], [-8.58, -1.69, 31.44], [-6.14, -2.13, 31.45], [-10.16, 2.05, 29.85], [-9.7, -3.17, 29.84], [-8.56, -1.72, 28.19], [-6.18, -2.16, 28.28], [-10.04, 2.01, 26.44], [-9.75, -3.18, 26.76], [-4.09, -0.86, 37.78], [-4.4, 4.34, 37.68], [-5.6, 2.88, 36.25], [-8.02, 3.31, 36.19], [-4.02, -0.86, 34.63], [-4.47, 4.36, 34.61], [-5.59, 2.88, 33.03], [-8.04, 3.32, 33.03], [-4.02, -0.87, 31.46], [-4.47, 4.36, 31.47], [-5.6, 2.87, 29.9], [-8.06, 3.3, 29.89], [-4.03, -0.89, 28.28], [-4.51, 4.37, 28.36], [-5.62, 2.87, 26.7], [-8.14, 3.31, 26.82], [-16.94, -0.05, 37.78], [-14.35, -0.51, 37.68], [-15.55, -1.98, 36.25], [-3.46, 4.12, 36.19], [-16.87, -0.06, 34.63], [-14.42, -0.5, 34.61], [-15.54, -1.98, 33.03], [-3.48, 4.13, 33.03], [-16.86, -0.04, 31.44], [-14.42, -0.49, 31.44], [-15.54, -1.96, 29.85], [-3.49, 4.15, 29.9], [-16.87, -0.02, 28.21], [-14.45, -0.48, 28.25], [-15.6, -1.93, 26.59], [-3.63, 4.17, 26.9], [-12.38, 0.76, 37.78], [-9.79, 0.29, 37.68], [-10.99, -1.17, 36.25], [-13.41, -0.73, 36.19], [-12.31, 0.75, 34.63], [-9.86, 0.31, 34.61], [-10.98, -1.17, 33.03], [-13.43, -0.73, 33.03], [-12.31, 0.75, 31.43], [-9.86, 0.3, 31.44], [-10.97, -1.18, 29.83], [-13.43, -0.73, 29.84], [-12.28, 0.74, 28.18], [-9.87, 0.32, 28.26], [-10.85, -1.17, 26.59], [-13.51, -0.7, 26.81], [-7.82, 1.57, 37.78], [-5.23, 1.1, 37.68], [-6.43, -0.36, 36.25], [-8.85, 0.08, 36.19], [-7.75, 1.56, 34.63], [-5.3, 1.12, 34.61], [-6.42, -0.36, 33.03], [-8.87, 0.08, 33.03], [-7.75, 1.55, 31.45], [-5.3, 1.11, 31.46], [-6.42, -0.38, 29.87], [-8.87, 0.06, 29.86], [-7.73, 1.56, 28.26], [-5.32, 1.13, 28.33], [-6.33, -0.37, 26.75], [-8.86, 0.11, 26.85], [-3.26, 2.38, 37.78], [-15.18, -3.75, 37.68], [-1.87, 0.45, 36.25], [-4.29, 0.88, 36.19], [-3.19, 2.37, 34.63], [-15.24, -3.74, 34.61], [-1.86, 0.45, 33.03], [-4.31, 0.89, 33.03], [-3.18, 2.38, 31.46], [-15.24, -3.72, 31.45], [-1.86, 0.47, 29.88], [-4.32, 0.9, 29.9], [-3.19, 2.4, 28.27], [-15.27, -3.68, 28.28], [-1.9, 0.47, 26.79], [-4.32, 0.91, 26.89], [-13.2, -2.48, 37.78], [-10.62, -2.94, 37.68], [-11.82, -4.4, 36.25], [-14.24, -3.97, 36.19], [-13.14, -2.48, 34.63], [-10.69, -2.93, 34.61], [-11.81, -4.41, 33.03], [-14.25, -3.96, 33.03], [-13.13, -2.48, 31.43], [-10.69, -2.93, 31.44], [-11.8, -4.4, 29.82], [-14.25, -3.94, 29.85], [-13.13, -2.48, 28.15], [-10.71, -2.95, 28.23], [-11.79, -4.44, 26.48], [-14.43, -3.91, 26.74]], "relaxed_positions_A": [[-5.1, 4.36, 7.02], [-5.53, -1.38, 7.34], [-8.69, 1.95, 8.18], [-5.47, 2.32, 8.4], [-8.35, 0.02, 8.35], [-6.7, -0.05, 9.48], [-3.84, -1.09, 9.51], [-10.9, -0.02, 10.6], [-8.02, 2.31, 10.78], [-4.85, 1.92, 11.0], [-5.11, 4.48, 11.71], [-5.27, -1.12, 12.24], [-7.86, 1.12, 13.1], [-10.91, 1.18, 13.61], [-5.4, 3.73, 14.34], [-8.0, 3.34, 14.59], [-2.21, -0.02, 14.72], [-0.57, -0.03, 15.8], [-9.27, 1.08, 15.8], [-4.73, -0.02, 16.89], [-4.74, 3.34, 17.02], [-7.34, 3.73, 17.27], [-7.64, 1.18, 17.99], [-10.69, 1.12, 18.51], [-4.58, 4.55, 19.37], [-4.58, -1.22, 19.87], [-7.87, 1.92, 20.68], [-4.86, 2.0, 21.07], [-7.62, 0.02, 21.04], [-6.11, -0.63, 22.03], [-5.71, 4.31, 22.02], [-10.42, 0.22, 23.27], [-7.72, 3.31, 23.38], [-10.18, 1.98, 24.34], [-3.97, 4.2, 23.96], [-5.82, 2.8, 24.82], [-13.8, -1.31, 7.02], [-2.62, 4.28, 7.34], [-2.89, 1.95, 8.18], [-14.18, -3.34, 8.4], [-2.55, 0.02, 8.35], [-0.9, -0.05, 9.48], [-15.45, -1.09, 9.51], [-5.1, -0.02, 10.6], [-2.22, 2.31, 10.78], [-13.55, -3.75, 11.0], [-13.82, -1.18, 11.71], [-2.36, 4.55, 12.24], [-2.06, 1.12, 13.1], [-5.1, 1.18, 13.61], [-14.11, -1.94, 14.34], [-2.2, 3.34, 14.59], [-13.81, -0.02, 14.72], [-12.17, -0.03, 15.8], [-3.47, 1.08, 15.8], [-16.34, -0.02, 16.89], [-13.45, -2.33, 17.02], [-16.05, -1.94, 17.27], [-1.84, 1.18, 17.99], [-4.89, 1.12, 18.51], [-13.28, -1.12, 19.37], [-16.38, -1.27, 19.91], [-2.01, 1.83, 20.63], [-13.46, -3.37, 20.71], [-1.8, -0.08, 21.0], [-14.38, -5.52, 22.13], [-14.6, -1.18, 22.06], [-4.75, 0.92, 24.77], [-1.41, 1.97, 23.23], [-3.73, 1.68, 23.35], [-13.18, -1.82, 24.18], [-15.85, -1.58, 24.67], [-8.0, -1.31, 7.02], [-11.33, -1.38, 7.34], [-11.59, -3.72, 8.18], [-11.28, 2.32, 8.4], [-14.16, 0.02, 8.35], [-12.5, -0.05, 9.48], [-9.64, -1.09, 9.51], [-16.7, -0.02, 10.6], [-10.92, -3.36, 10.78], [-10.65, 1.92, 11.0], [-8.01, -1.18, 11.71], [-11.07, -1.12, 12.24], [-13.66, 1.12, 13.1], [-13.81, -4.49, 13.61], [-8.3, -1.94, 14.34], [-10.9, -2.33, 14.59], [-8.01, -0.02, 14.72], [-6.37, -0.03, 15.8], [-12.17, -4.59, 15.8], [-10.54, -0.02, 16.89], [-7.64, -2.33, 17.02], [-10.24, -1.94, 17.27], [-13.44, 1.18, 17.99], [-13.59, -4.55, 18.51], [-7.48, -1.12, 19.37], [-10.56, -1.16, 19.93], [-10.94, -3.7, 20.63], [-10.44, 2.42, 20.78], [-13.47, 0.07, 21.0], [-11.81, 0.37, 21.99], [-9.11, -0.82, 22.17], [-15.7, -0.1, 23.29], [-9.92, -3.41, 23.58], [-12.09, -4.34, 24.46], [-7.76, -0.77, 24.25], [-10.8, -1.12, 24.61], [-8.65, -1.63, 37.79], [-6.07, -2.1, 37.7], [-10.17, 2.11, 36.26], [-9.69, -3.13, 36.21], [-8.59, -1.64, 34.65], [-6.13, -2.08, 34.62], [-10.16, 2.1, 33.05], [-9.7, -3.12, 33.05], [-8.59, -1.66, 31.45], [-6.14, -2.09, 31.46], [-10.15, 2.08, 29.86], [-9.7, -3.14, 29.86], [-8.57, -1.68, 28.22], [-6.19, -2.11, 28.3], [-10.04, 2.03, 26.47], [-9.75, -3.14, 26.77], [-4.09, -0.82, 37.79], [-4.41, 4.38, 37.7], [-5.61, 2.91, 36.26], [-8.03, 3.35, 36.21], [-4.03, -0.83, 34.65], [-4.48, 4.39, 34.62], [-5.6, 2.91, 33.05], [-8.04, 3.35, 33.05], [-4.03, -0.84, 31.48], [-4.47, 4.4, 31.48], [-5.6, 2.91, 29.91], [-8.06, 3.34, 29.91], [-4.04, -0.86, 28.33], [-4.53, 4.4, 28.38], [-5.62, 2.91, 26.72], [-8.11, 3.35, 26.84], [-16.94, -0.02, 37.79], [-14.36, -0.48, 37.7], [-15.56, -1.94, 36.26], [-3.47, 4.16, 36.21], [-16.87, -0.02, 34.65], [-14.42, -0.46, 34.62], [-15.55, -1.94, 33.05], [-3.49, 4.16, 33.05], [-16.87, -0.02, 31.46], [-14.42, -0.46, 31.45], [-15.54, -1.92, 29.86], [-3.49, 4.18, 29.92], [-16.88, 0.01, 28.25], [-14.46, -0.45, 28.27], [-15.61, -1.9, 26.61], [-3.62, 4.21, 26.91], [-12.38, 0.79, 37.79], [-9.8, 0.33, 37.7], [-11.0, -1.13, 36.26], [-13.42, -0.7, 36.21], [-12.32, 0.79, 34.65], [-9.86, 0.35, 34.62], [-10.99, -1.13, 33.05], [-13.43, -0.69, 33.05], [-12.32, 0.78, 31.44], [-9.87, 0.33, 31.46], [-10.97, -1.14, 29.84], [-13.43, -0.7, 29.86], [-12.29, 0.78, 28.19], [-9.89, 0.35, 28.29], [-10.85, -1.14, 26.6], [-13.5, -0.67, 26.82], [-7.82, 1.6, 37.79], [-5.24, 1.14, 37.7], [-6.44, -0.32, 36.26], [-8.86, 0.11, 36.21], [-7.76, 1.6, 34.65], [-5.3, 1.15, 34.62], [-6.43, -0.32, 33.05], [-8.87, 0.12, 33.05], [-7.77, 1.58, 31.46], [-5.31, 1.15, 31.48], [-6.42, -0.33, 29.88], [-8.88, 0.1, 29.88], [-7.75, 1.59, 28.27], [-5.33, 1.17, 28.34], [-6.29, -0.32, 26.76], [-8.87, 0.14, 26.86], [-3.26, 2.41, 37.79], [-15.19, -3.72, 37.7], [-1.88, 0.49, 36.26], [-4.3, 0.92, 36.21], [-3.2, 2.41, 34.65], [-15.25, -3.7, 34.62], [-1.87, 0.48, 33.05], [-4.31, 0.93, 33.05], [-3.2, 2.41, 31.47], [-15.25, -3.69, 31.46], [-1.85, 0.51, 29.89], [-4.32, 0.93, 29.92], [-3.2, 2.44, 28.29], [-15.28, -3.65, 28.3], [-1.89, 0.5, 26.83], [-4.3, 0.96, 26.91], [-13.21, -2.44, 37.79], [-10.63, -2.91, 37.7], [-11.83, -4.37, 36.26], [-14.25, -3.94, 36.21], [-13.14, -2.45, 34.65], [-10.69, -2.89, 34.62], [-11.81, -4.37, 33.05], [-14.26, -3.93, 33.05], [-13.15, -2.45, 31.44], [-10.69, -2.9, 31.45], [-11.8, -4.37, 29.83], [-14.26, -3.91, 29.88], [-13.14, -2.45, 28.19], [-10.72, -2.91, 28.25], [-11.8, -4.41, 26.52], [-14.4, -3.87, 26.77]], "largest_force_eV_per_A": 0.064}, "notes_on_the_results": {"warnings": ["The joined cell has rearranged, moving an atom of O in Ba₂ZnO₃ by 2.4 Å, and another search could end elsewhere.", "The crystals have begun to react or mix, and the values include that. These atoms have lost at least half of their shortest bonds to their own crystal, and are bonded to the other: 1 Zn of Ba₂ZnO₃ (from O to B)."]}, "run_times": ["structure search with the learned potential PET-MAD and D3 (220 atoms): 711 s on 16 vCPUs (AMD EPYC).", "r²SCAN+rVV10 potentials and edges of a bulk crystal in our DFT code (24 atoms): 14 s on 16 vCPUs (AMD EPYC).", "HSE06 band edges of a bulk crystal in our DFT code (24 atoms): 9 s on 60 vCPUs (AMD EPYC).", "r²SCAN+rVV10 relaxation of a slab in our DFT code, 3 runs (108 to 220 atoms): 121 to 1,076 s each on 16 vCPUs (AMD EPYC).", "r²SCAN+rVV10 single point of a slab in our DFT code (220 atoms): 205 s on 60 vCPUs (Intel Xeon).", "r²SCAN+rVV10 single point of a slab in our DFT code, 2 runs (108 to 112 atoms): 73 to 105 s each on 16 vCPUs (AMD EPYC)."]}